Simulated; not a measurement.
{"material": "R-3m CuGaO₂(01-12) on F-43m ScNiSb(100)", "family": "junctions of semiconductors and insulators", "design": {"substrate": "ScNiSb", "film": "CuGaO2", "fit": 1}, "method": "One abrupt interface between two stoichiometric slabs in vacuum, at 0 K, with the film strained to the substrate. Indices are on the axes of each space group's standard setting. Each crystal was relaxed beforehand in r²SCAN+rVV10 in VASP. The learned potential PET-MAD ranked its faces and endings, and with D3 chose the arrangement, and but for magnetic metals and some other magnets set the film's thinning and inner displacements and each slab's far face, which DFT holds as they are. r²SCAN+rVV10 in our DFT code (PAW, 480 eV, dipole correction) relaxed up to 6 Å on each side of the interface, and the same atoms of each slab alone, for up to three pairs of endings. The values are those of the pair with the highest work of separation less the cost of its two cuts, which is the potential's less what the bare slabs gain in DFT. Band edges are those of the unstrained bulk crystals in HSE06, plus any spin–orbit shift from r²SCAN in VASP, lined up by the atoms' potentials in each slab's middle, and followed to the interface along any field there.", "check_against_measurements": {"summary": "The valence offsets were compared with published measurements on 103 pairs, whatever face was measured, and the conduction offsets on 40, many of them derived from measured gaps. They were 0.91 and 0.93 eV off (root mean square). Half of the valence offsets were within 0.38 eV, but 19 missed by over 1 eV, and the worst by 3.9 eV. Sorted afterwards, those with a face that is said to be made neutral by a partly filled plane, or with a warning of a field, did no better than predicting no change, and those with a gap of over 6 eV were about 1.2 eV off. The work and the dipole are unchecked. About a fifth of the library was added after this comparison: most of its magnets, ordered alloys and semimetals, every crystal of over 24 atoms, and those with Pr, Nd or a noble gas.", "properties": {"valence offset": {"bar": "missed, with a mean error in a change of 0.92 eV, against a bar of 0.35 and 1.76 for predicting no change", "least_change_taken_as_resolved": "0.95 eV"}, "conduction offset": {"bar": "missed, with a mean error in a change of 0.70 eV, against a bar of 0.35 and 1.42 for predicting no change", "least_change_taken_as_resolved": "0.95 eV"}}}, "known_limit": "Our DFT code often warns that a k-mesh, which is shifted off Γ, lacks the crystal's symmetry. For 107 bulk crystals with that warning, the HSE06 gaps were within 0.1 eV of VASP's. Its effect on the slabs is untested.", "warnings": ["Nothing tests how far the two crystals would react in time, or whether this interface could be grown. Other faces, endings or oxygen contents can give very different values."], "caution": "Some of these results are doubtful; see the notes after them.", "substrate": {"formula": "ScNiSb", "space_group": "F-43m", "lattice_lengths_A": [6.066, 6.066, 6.066], "face": "(100)", "cells_in_the_ending": 2, "outer_planes_before_relaxing": "Ni, Sc₂Sb₂ at 1.5 Å", "on_the_relaxed_bare_face": "each element's outermost atom lies at a depth of 0.0 Å for Ni, 1.1 Å for Sb and 1.2 Å for Sc", "hse06_gap_eV": 0.36, "r2scan_rvv10_gap_without_spin_orbit_coupling_eV": 0.35, "spin_orbit_coupling_included": true, "bare_ionisation_energy_eV": 3.84, "bare_electron_affinity_eV": 3.48}, "film": {"formula": "CuGaO2", "space_group": "R-3m", "lattice_lengths_A": [2.96, 2.96, 17.18], "face": "(01-12)", "cells_in_the_ending": 1, "outer_planes_before_relaxing": "O, CuGa at 0.5 Å, O at 1.1 Å, O at 2.5 Å", "on_the_relaxed_bare_face": "each element's outermost atom lies at a depth of 0.0 Å for O, 0.5 Å for Cu and 0.5 Å for Ga", "note": "The lattice lengths are the unstrained crystal's, and the bare levels the strained film's.", "hse06_gap_eV": 2.44, "r2scan_rvv10_gap_without_spin_orbit_coupling_eV": 1.27, "spin_orbit_coupling_included": true, "bare_ionisation_energy_eV": 5.77, "bare_electron_affinity_eV": 3.33}, "fit": "2 cells of CuGaO₂(01-12) on 2 of ScNiSb(100), with [01-1-1] along [001], in 36.8 Å² and 120 atoms; the film is strained by +2.5% and +1.5% in the plane and −1.6% along its normal", "values": {"valence_offset_eV": -1.89, "conduction_offset_eV": 0.19, "work_of_separation_J_per_m2": 1.33, "shortest_distance_across_A": 2.25, "interface_dipole_eV": 0.05, "alignment": "straddling (type I), with the lower conduction edge in ScNiSb and the higher valence edge in ScNiSb"}, "standard_errors": {}, "definitions": {"valence_offset_eV": "The film's valence edge less the substrate's.", "conduction_offset_eV": "The film's conduction edge less the substrate's.", "work_of_separation_J_per_m2": "The energy to part the interface into two relaxed slabs, with the film still strained.", "shortest_distance_across_A": "The shortest distance between an atom of the substrate and one of the film.", "interface_dipole_eV": "How far joining raises the film's levels against the substrate's, from where a common vacuum level puts them."}, "search": ["the learned potential PET-MAD, with D3's dispersion, relaxed 32 placings, and has a work of separation of 1.33 J/m² for this one", "ScNiSb(100) is made neutral by a partly filled outer plane, and ends, before relaxing and in 2 cells of its face, in Ni, Sc₂Sb₂ at 1.5 Å", "CuGaO₂ ends, before relaxing and in one cell of its face, in O, CuGa at 0.5 Å, O at 1.1 Å, O at 2.5 Å"], "other_endings": [], "bonding": "shortest distance across 2.25 Å (O–Sc, the film's atom first); contacts within 1.17 times their covalent radii and 0.7 Å of both atoms' shortest: O–Sc 5.4 per nm² at 2.25–2.47 Å, Ga–Ni 2.7 per nm² at 2.41 Å, Cu–Ni 5.4 per nm² at 2.51–2.57 Å, Cu–Sc 2.7 per nm² at 2.83 Å, Cu–Sb 2.7 per nm² at 2.93 Å, Ga–Sc 2.7 per nm² at 3.08 Å", "structure": {"cell_A": [[4.289, 4.289, 0.0], [-4.289, 4.289, 0.0], [0.0, 0.0, 60.48]], "symbols": "Ni Sc Sb Sc Sb Ni Ni Sc Sb Sc Sb Ni Ni Sc Sb Sc Sb Ni Ni Sc Sb Sc Sb Ni Ni Sc Sb Sc Sb Ni Ni Sc Sb Sc Sb Ni Ni Sc Sb Sc Sb Ni Ni Sc Sb Sc Sb Ni O Cu Ga O O Cu Ga O O Cu Ga O O Cu Ga O O Cu Ga O O Cu Ga O O Cu Ga O O Cu Ga O O Cu Ga O O Cu Ga O O Cu Ga O O Cu Ga O O Cu Ga O O Cu Ga O O Cu Ga O O Cu Ga O O Cu Ga O O Cu Ga O", "substrate_atoms": 48, "positions_from_the_learned_potential_A": [[0.0, 6.43, 7.75], [2.13, 2.14, 9.0], [-0.0, 4.22, 8.87], [-2.14, 2.14, 9.0], [-0.0, 0.06, 8.87], [-2.14, 4.29, 10.48], [2.15, 4.29, 10.48], [0.0, 8.58, 11.95], [-2.14, 2.14, 11.98], [-0.0, 4.29, 11.95], [2.14, 2.14, 11.98], [-0.0, 6.43, 13.47], [-0.0, 2.14, 13.47], [2.14, 2.14, 14.99], [0.0, 4.29, 14.99], [-2.14, 2.14, 14.99], [-4.29, 4.29, 14.99], [-2.14, 4.29, 16.5], [2.14, 4.29, 16.5], [-4.29, 4.29, 18.02], [-2.14, 2.14, 18.02], [0.0, 4.29, 18.02], [-2.14, 6.43, 18.02], [-0.0, 6.43, 19.53], [0.0, 2.14, 19.53], [-2.14, 6.43, 21.05], [0.0, 4.29, 21.05], [-2.14, 2.14, 21.05], [0.0, 0.0, 21.05], [-2.14, 4.29, 22.57], [2.14, 4.29, 22.57], [-4.29, 4.29, 24.08], [-2.14, 2.14, 24.08], [0.0, 4.29, 24.08], [2.14, 2.14, 24.08], [0.0, 6.43, 25.6], [0.0, 2.14, 25.6], [2.13, 2.16, 27.08], [0.0, 4.31, 27.13], [2.15, 6.42, 27.06], [-0.01, 8.56, 27.14], [-2.15, 4.31, 28.53], [2.15, 4.26, 28.67], [-0.17, 8.36, 30.44], [-2.09, 2.26, 29.98], [0.07, 4.5, 30.25], [-2.28, 6.3, 30.08], [-0.07, 2.27, 31.47], [-0.78, 3.7, 52.73], [-2.05, 2.43, 52.2], [1.01, 3.34, 52.19], [3.07, 3.26, 51.85], [0.87, 3.21, 50.28], [-0.4, 1.93, 49.81], [0.69, 5.16, 49.88], [2.62, 4.95, 49.38], [0.37, 4.84, 47.96], [-0.91, 3.57, 47.46], [2.31, 4.64, 47.45], [-0.05, 0.16, 46.94], [1.97, 4.3, 45.55], [0.69, 3.03, 45.04], [1.76, 6.24, 45.04], [-0.59, 1.75, 44.53], [1.42, 5.9, 43.13], [0.14, 4.62, 42.62], [-0.93, 1.41, 42.62], [1.01, 1.21, 42.11], [3.02, 5.35, 40.71], [1.74, 4.08, 40.2], [-1.48, 3.0, 40.2], [0.46, 2.81, 39.69], [-1.82, 2.66, 38.29], [1.19, 5.68, 37.78], [0.12, 2.46, 37.78], [2.06, 2.27, 37.28], [-0.19, 2.13, 35.85], [2.81, 5.16, 35.36], [-0.42, 4.06, 35.34], [1.53, 3.9, 34.81], [-0.86, 3.76, 33.44], [-2.15, 2.49, 32.85], [1.34, 3.6, 32.89], [3.3, 3.45, 32.47], [1.37, 1.55, 52.73], [0.1, 0.28, 52.2], [-1.13, 5.49, 52.19], [0.93, 5.41, 51.85], [-1.27, 5.35, 50.28], [-2.54, 4.08, 49.81], [2.83, 3.02, 49.88], [0.47, 7.09, 49.38], [2.51, 2.7, 47.96], [1.23, 1.43, 47.46], [0.16, 6.79, 47.45], [-2.19, 2.3, 46.94], [-0.18, 6.44, 45.55], [-1.46, 5.17, 45.04], [3.91, 4.1, 45.04], [-2.74, 3.9, 44.53], [3.57, 3.75, 43.13], [2.29, 2.48, 42.62], [-3.07, 3.55, 42.62], [-1.14, 3.35, 42.11], [0.87, 7.49, 40.71], [-0.41, 6.22, 40.2], [0.67, 0.86, 40.2], [-1.69, 4.95, 39.69], [0.33, 0.51, 38.29], [3.34, 3.53, 37.78], [-2.02, 4.6, 37.78], [-0.08, 4.4, 37.25], [-2.34, 4.3, 35.87], [0.7, 7.3, 35.39], [1.77, 1.98, 35.41], [-0.57, 6.03, 34.89], [1.52, 1.62, 33.52], [0.21, 0.35, 33.2], [-0.88, 5.76, 33.0], [0.85, 5.38, 32.32]], "relaxed_positions_A": [[0.0, 6.43, 7.75], [2.13, 2.14, 9.0], [-0.0, 4.22, 8.87], [-2.14, 2.14, 9.0], [-0.0, 0.06, 8.87], [-2.14, 4.29, 10.48], [2.15, 4.29, 10.48], [0.0, 8.58, 11.95], [-2.14, 2.14, 11.98], [-0.0, 4.29, 11.95], [2.14, 2.14, 11.98], [0.0, 6.43, 13.47], [0.0, 2.14, 13.47], [2.14, 2.14, 14.99], [0.0, 4.29, 14.99], [-2.14, 2.14, 14.99], [-4.29, 4.29, 14.99], [-2.14, 4.29, 16.5], [2.14, 4.29, 16.5], [-4.29, 4.29, 18.02], [-2.14, 2.14, 18.02], [0.0, 4.29, 18.02], [-2.14, 6.43, 18.02], [0.0, 6.43, 19.53], [0.0, 2.14, 19.53], [-2.14, 6.43, 21.05], [0.0, 4.29, 21.05], [-2.14, 2.14, 21.05], [0.0, 0.0, 21.05], [-2.14, 4.29, 22.57], [2.14, 4.29, 22.57], [-4.29, 4.29, 24.08], [-2.14, 2.14, 24.08], [0.0, 4.29, 24.08], [2.14, 2.14, 24.08], [0.0, 6.43, 25.6], [0.0, 2.14, 25.6], [2.13, 2.15, 27.09], [-0.0, 4.3, 27.14], [2.15, 6.42, 27.07], [-0.0, 8.56, 27.16], [-2.15, 4.31, 28.56], [2.15, 4.25, 28.66], [-0.18, 8.34, 30.45], [-2.09, 2.22, 30.0], [0.05, 4.5, 30.25], [-2.29, 6.32, 30.08], [-0.07, 2.27, 31.46], [-0.77, 3.7, 52.73], [-2.04, 2.43, 52.21], [1.02, 3.35, 52.19], [3.08, 3.27, 51.86], [0.88, 3.21, 50.28], [-0.39, 1.94, 49.82], [0.69, 5.17, 49.89], [2.62, 4.95, 49.38], [0.37, 4.85, 47.97], [-0.91, 3.58, 47.46], [2.31, 4.65, 47.46], [-0.04, 0.16, 46.95], [1.97, 4.3, 45.55], [0.69, 3.03, 45.04], [1.77, 6.25, 45.04], [-0.59, 1.76, 44.53], [1.43, 5.9, 43.13], [0.15, 4.63, 42.62], [-0.92, 1.41, 42.62], [1.01, 1.21, 42.11], [3.02, 5.35, 40.71], [1.74, 4.08, 40.2], [-1.47, 3.01, 40.2], [0.46, 2.81, 39.69], [-1.81, 2.66, 38.3], [1.2, 5.68, 37.79], [0.13, 2.46, 37.79], [2.07, 2.27, 37.3], [-0.18, 2.15, 35.87], [2.81, 5.18, 35.36], [-0.4, 4.07, 35.35], [1.55, 3.9, 34.84], [-0.85, 3.78, 33.47], [-2.1, 2.47, 32.92], [1.34, 3.6, 32.9], [3.32, 3.46, 32.47], [1.37, 1.56, 52.73], [0.1, 0.29, 52.21], [-1.13, 5.49, 52.19], [0.93, 5.41, 51.86], [-1.26, 5.35, 50.28], [-2.54, 4.08, 49.82], [2.84, 3.02, 49.89], [0.48, 7.1, 49.38], [2.52, 2.7, 47.97], [1.24, 1.43, 47.46], [0.17, 6.79, 47.46], [-2.19, 2.31, 46.95], [-0.17, 6.45, 45.55], [-1.45, 5.17, 45.04], [3.91, 4.1, 45.04], [-2.73, 3.9, 44.53], [3.57, 3.76, 43.13], [2.29, 2.48, 42.62], [-3.07, 3.56, 42.62], [-1.13, 3.36, 42.11], [0.88, 7.5, 40.71], [-0.4, 6.23, 40.2], [0.67, 0.86, 40.2], [-1.68, 4.96, 39.69], [0.33, 0.52, 38.3], [3.34, 3.54, 37.79], [-2.02, 4.61, 37.79], [-0.07, 4.4, 37.28], [-2.33, 4.31, 35.89], [0.72, 7.31, 35.4], [1.79, 1.98, 35.41], [-0.55, 6.05, 34.92], [1.54, 1.63, 33.53], [0.21, 0.39, 33.19], [-0.86, 5.79, 33.01], [0.88, 5.4, 32.4]], "largest_force_eV_per_A": 0.021}, "notes_on_the_results": {"warnings": ["The slab of ScNiSb carries a field, by which its levels are put 0.18 eV higher at the interface than in its middle. The values are less sure for that.", "ScNiSb's bare levels, and so the dipole, are those of its partly filled plane, and may be far from a real surface's. So may the line-up, where the crystals hardly bond.", "The joined cell has next to no gap in r²SCAN, so the offsets depend on how the states there are filled."]}, "run_times": ["structure search with the learned potential PET-MAD and D3 (120 atoms): 155 s on 16 vCPUs (AMD EPYC).", "r²SCAN+rVV10 potentials and edges of a bulk crystal in our DFT code, 2 runs (3 to 4 atoms): 4 to 5 s each on 16 vCPUs (AMD EPYC).", "HSE06 band edges of a bulk crystal in our DFT code, 2 runs (3 to 4 atoms): 13 to 17 s each on 16 vCPUs (AMD EPYC, Intel Xeon).", "r²SCAN+rVV10 relaxation of a slab in our DFT code, 3 runs (48 to 120 atoms): 130 to 1,630 s each on 16 vCPUs (Intel Xeon).", "r²SCAN+rVV10 single point of a slab in our DFT code, 3 runs (48 to 120 atoms): 61 to 390 s each on 16 vCPUs (Intel Xeon)."]}